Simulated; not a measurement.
{"material": "I4/mmm TiH₂(112) on R3c LiNbO₃(11-20)", "family": "metals on semiconductors and insulators", "design": {"substrate": "LiNbO3", "film": "TiH2", "fit": 1}, "method": "One abrupt interface between two stoichiometric slabs in vacuum, at 0 K, with the film strained to the substrate. Indices are on the axes of each space group's standard setting. Each crystal was relaxed beforehand in r²SCAN+rVV10 in VASP. The learned potential PET-MAD ranked its faces and endings, and with D3 chose the arrangement, and but for magnetic metals and some other magnets set the film's thinning and inner displacements and each slab's far face, which DFT holds as they are. r²SCAN+rVV10 in our DFT code (PAW, 480 eV, dipole correction) relaxed up to 6 Å on each side of the interface, and the same atoms of each slab alone, for up to three pairs of endings. The values are those of the pair with the highest work of separation less the cost of its two cuts, which is the potential's less what the bare slabs gain in DFT. Band edges are those of the unstrained bulk crystals in HSE06, plus any spin–orbit shift from r²SCAN in VASP, lined up by the atoms' potentials in each slab's middle, and followed to the interface along any field there.", "check_against_measurements": {"summary": "The barriers were compared with published measurements on 249 pairs, whatever face was measured and with a pair's two barriers related by its measured gap, and were 0.45 eV off for electrons and 0.53 for holes (root mean square), with the largest misses on wide gaps. Their differences between two substrates under one metal beat predicting none, though for electrons only narrowly without the gaps of over 5 eV, but those between two metals on one substrate didn't: they were 0.44 eV off against 0.38, though 70% of those measured at 0.2 eV or more had the right sign. The works were compared with those of 62 pairs, mostly from liquid drops on ceramics or glass and then raised by 28% (the median by which the solid metals' calculated surface energies exceed their liquids' measured surface tensions), and were 0.76 J/m² too high on average, most of all on nitrides, SiC and diamond, and their differences were worse than predicting none (1.04 against 0.54 J/m²). The dipole is unchecked. Where two metals' barriers were calculated to differ by 0.65 eV or more, the measured difference was typically a third of that, so a ranking of metals is the calculation's, and may not hold in real contacts. The 25 electron barriers that were calculated at 0.6 eV or less, with 1.5 eV or more for holes, were 0.5 eV too low on average. About a fifth of the library was added after this comparison: most of its magnets, ordered alloys and semimetals, every crystal of over 24 atoms, and those with Pr, Nd or a noble gas. Eleven electron barriers with those metals, seven of them Cr's, were then 0.77 eV off, or 0.43 without Cr on BN, which was 2.2 eV too low. Three more were stopped unfinished.", "properties": {"electron barrier": {"bar": "missed, with an error in a change of substrate of 0.63 eV, against a bar of 0.40 and 1.31 for predicting no change", "least_change_taken_as_resolved": "0.65 eV"}, "hole barrier": {"bar": "missed, with an error in a change of substrate of 0.80 eV, against a bar of 0.40 and 1.71 for predicting no change", "least_change_taken_as_resolved": "0.8 eV"}}, "failed": {"a barrier's change between two metals on one substrate": "an error of 0.44 eV, against a bar of 0.40 and 0.38 for predicting no change", "work of separation": "an error in a change of 1.04 J/m², against a bar of 0.45 and 0.54 for predicting no change"}}, "warnings": ["Nothing tests whether the two crystals would react, or whether this interface could be grown. Other faces, endings or oxygen contents can give very different values."], "caution": "Some of these results are doubtful; see the notes after them.", "substrate": {"formula": "LiNbO3", "space_group": "R3c", "lattice_lengths_A": [5.112, 5.112, 13.817], "face": "(11-20)", "cells_in_the_ending": 1, "outer_planes_before_relaxing": "O, O at 0.7 Å, O at 1.0 Å, Li₂Nb₂ at 1.7 Å", "hse06_gap_eV": 5.04, "r2scan_rvv10_gap_without_spin_orbit_coupling_eV": 4.02, "spin_orbit_coupling_included": true, "bare_ionisation_energy_eV": 9.15, "bare_electron_affinity_eV": 4.12}, "film": {"formula": "TiH2", "space_group": "I4/mmm", "lattice_lengths_A": [3.194, 3.194, 4.168], "face": "(112)", "cells_in_the_ending": 1, "outer_planes_before_relaxing": "TiH₂, TiH₂ at 1.5 Å", "note": "The lattice lengths are the unstrained crystal's, and the bare levels the strained film's.", "bare_work_function_eV": 3.29}, "fit": "3 cells of TiH₂(112) on 1 of LiNbO₃(11-20), with [3-1-1] along [1-10-1], in 40.8 Å² and 143 atoms; the film is strained by +2.0% and −4.0% in the plane and +0.0% along its normal", "values": {"electron_barrier_eV": 0.52, "hole_barrier_eV": 4.52, "work_of_separation_J_per_m2": 2.16, "shortest_distance_across_A": 1.85, "interface_dipole_eV": -1.34}, "standard_errors": {"work_of_separation_J_per_m2": 0.05, "electron_barrier_eV": 0.01, "hole_barrier_eV": 0.01, "interface_dipole_eV": 0.44}, "definitions": {"electron_barrier_eV": "The substrate's conduction edge less the Fermi level.", "hole_barrier_eV": "The Fermi level less the substrate's valence edge.", "work_of_separation_J_per_m2": "The energy to part the interface into two relaxed slabs, with the film still strained.", "shortest_distance_across_A": "The shortest distance between an atom of the substrate and one of the film.", "interface_dipole_eV": "How far joining raises the film's levels against the substrate's, from where a common vacuum level puts them.", "standard_errors": "Rough allowances for tied endings, a field in a slab, charge in r²SCAN's bands or a semimetal's gap on the k-mesh. They aren't statistical, and leave out the method's own error."}, "search": ["the learned potential PET-MAD, with D3's dispersion, relaxed 32 placings of 2 pairs of endings, and has a work of separation of 2.14 J/m² for this one", "LiNbO₃ ends, before relaxing and in one cell of its face, in O, O at 0.7 Å, O at 1.0 Å, Li₂Nb₂ at 1.7 Å", "TiH₂ ends, before relaxing and in one cell of its face, in TiH₂, TiH₂ at 1.5 Å"], "other_endings": ["in the same DFT with LiNbO₃ ending in O₂, O at 0.3 Å, Li₂Nb₂ at 1.0 Å, O₂ at 1.8 Å, which ranks 0.04 J/m² behind: electron barrier 0.51 eV, hole barrier 4.53 eV, dipole −0.45 eV and work of separation 2.26 J/m² (its joined cell's furthest atom, of H, moved 0.50 Å)", "another pair of endings ties with the first, in this ranking or in the potential's alone, so its values could have come first"], "bonding": "shortest distance across 1.85 Å (Ti–O, the film's atom first); contacts within 1.17 times their covalent radii and 0.7 Å of both atoms' shortest: Ti–O 7.4 per nm² at 1.85–1.96 Å, H–Nb 2.5 per nm² at 2.15 Å", "structure": {"cell_A": [[5.47, 0.0, 0.0], [0.692, 7.455, 0.0], [0.0, 0.0, 44.8]], "symbols": "O O O Li Li Nb Nb O O O O O O Li Li Nb Nb O O O O O O Li Li Nb Nb O O O O O O Li Li Nb Nb O O O O O O Li Li Nb Nb O O O O O O Li Li Nb Nb O O O O O O Li Li Nb Nb O O O O O O Li Li Nb Nb O O O Ti H H Ti H H Ti H H Ti H H Ti H H Ti H H Ti H H Ti H H Ti H H Ti H H Ti H H Ti H H Ti H H Ti H H Ti H H Ti H H Ti H H Ti H H Ti H H Ti H H Ti H H", "substrate_atoms": 80, "positions_from_the_learned_potential_A": [[4.63, 2.17, 6.72], [4.81, 6.32, 7.38], [1.18, 4.06, 7.61], [2.99, 3.81, 8.47], [3.47, 7.31, 8.35], [0.3, 2.28, 8.02], [0.8, 5.88, 8.26], [0.87, 0.36, 8.21], [2.83, 5.6, 9.2], [4.56, 2.82, 9.33], [1.86, 2.66, 9.79], [5.57, 5.58, 9.95], [3.44, 0.35, 10.18], [6.06, 7.44, 11.01], [0.36, 3.65, 10.8], [3.61, 5.85, 10.86], [3.25, 2.11, 10.85], [3.69, 4.09, 11.5], [5.2, 1.8, 11.76], [2.16, 6.52, 11.85], [4.91, 6.5, 12.42], [2.45, 1.79, 12.51], [0.98, 4.07, 12.75], [3.08, 3.73, 13.42], [2.74, 0.0, 13.42], [0.55, 2.1, 13.42], [0.89, 5.83, 13.42], [0.64, 0.35, 14.08], [2.79, 5.52, 14.32], [4.56, 2.76, 14.41], [1.82, 2.76, 14.98], [5.53, 5.52, 15.07], [3.37, 0.35, 15.31], [0.0, 0.0, 15.97], [0.35, 3.73, 15.97], [3.63, 5.83, 15.97], [3.28, 2.1, 15.97], [3.72, 4.07, 16.64], [5.18, 1.79, 16.88], [2.17, 6.49, 16.96], [4.91, 6.49, 17.54], [2.44, 1.79, 17.63], [0.98, 4.07, 17.87], [3.08, 3.73, 18.53], [2.74, 0.0, 18.53], [0.55, 2.1, 18.53], [0.89, 5.83, 18.53], [0.64, 0.35, 19.19], [2.79, 5.52, 19.43], [4.56, 2.76, 19.52], [1.82, 2.76, 20.1], [5.53, 5.52, 20.18], [3.37, 0.35, 20.42], [0.0, 0.0, 21.09], [0.35, 3.73, 21.09], [3.63, 5.83, 21.09], [3.28, 2.1, 21.09], [3.72, 4.07, 21.75], [5.18, 1.77, 22.07], [2.14, 6.49, 22.1], [4.87, 6.51, 22.71], [2.47, 1.84, 22.8], [0.95, 4.07, 23.04], [3.12, 3.64, 23.6], [2.69, 0.08, 23.57], [0.61, 2.12, 23.66], [0.89, 5.87, 23.6], [0.71, 0.33, 24.31], [2.85, 5.4, 24.43], [4.59, 2.76, 24.7], [1.89, 2.71, 25.37], [5.61, 5.57, 25.38], [3.38, 0.29, 25.67], [0.88, 7.43, 26.12], [0.45, 3.64, 26.34], [3.68, 5.85, 25.95], [3.47, 2.15, 26.25], [3.9, 4.14, 26.93], [2.22, 6.4, 27.04], [5.31, 1.64, 26.97], [5.11, 1.66, 37.64], [5.26, 3.5, 38.08], [1.77, 4.78, 38.07], [0.78, 4.14, 36.48], [2.51, 3.49, 36.33], [0.65, 2.3, 36.33], [5.12, 1.62, 34.87], [5.34, 3.51, 34.9], [1.73, 4.7, 34.9], [0.84, 4.04, 33.37], [2.63, 3.43, 33.37], [0.65, 2.16, 33.37], [5.2, 1.5, 31.85], [5.4, 3.38, 31.83], [1.82, 4.58, 31.84], [0.89, 3.95, 30.26], [2.65, 3.32, 30.34], [0.7, 2.09, 30.32], [5.19, 1.49, 28.81], [5.43, 3.37, 28.75], [1.83, 4.53, 28.71], [3.52, 4.14, 37.64], [3.67, 5.99, 38.08], [5.65, 7.26, 38.07], [4.66, 6.62, 36.48], [0.92, 5.98, 36.33], [4.53, 4.78, 36.33], [3.53, 4.11, 34.87], [3.75, 6.0, 34.9], [5.61, 7.19, 34.9], [4.72, 6.52, 33.37], [1.04, 5.92, 33.37], [4.53, 4.64, 33.37], [3.61, 3.98, 31.86], [3.81, 5.86, 31.83], [5.7, 7.08, 31.84], [4.78, 6.45, 30.27], [1.05, 5.81, 30.37], [4.59, 4.57, 30.33], [3.63, 3.92, 28.88], [3.83, 5.79, 28.8], [5.71, 7.02, 28.69], [1.93, 6.63, 37.64], [1.38, 1.02, 38.08], [3.37, 2.29, 38.07], [2.38, 1.65, 36.48], [4.1, 1.01, 36.33], [2.93, 7.27, 36.33], [1.94, 6.59, 34.87], [1.46, 1.03, 34.9], [3.32, 2.22, 34.9], [2.44, 1.55, 33.37], [4.22, 0.95, 33.37], [2.93, 7.13, 33.37], [2.02, 6.47, 31.87], [1.53, 0.9, 31.82], [3.4, 2.1, 31.83], [2.46, 1.46, 30.25], [4.23, 0.86, 30.31], [3.01, 7.06, 30.36], [2.04, 6.42, 28.92], [1.51, 0.84, 28.76], [3.32, 2.07, 28.38]], "relaxed_positions_A": [[4.63, 2.17, 6.72], [4.81, 6.32, 7.38], [1.18, 4.06, 7.61], [2.99, 3.81, 8.47], [3.47, 7.31, 8.35], [0.3, 2.28, 8.02], [0.8, 5.88, 8.26], [0.87, 0.36, 8.21], [2.83, 5.6, 9.2], [4.56, 2.82, 9.33], [1.86, 2.66, 9.79], [5.57, 5.58, 9.95], [3.44, 0.35, 10.18], [6.06, 7.44, 11.01], [0.36, 3.65, 10.8], [3.61, 5.85, 10.86], [3.25, 2.11, 10.85], [3.69, 4.09, 11.5], [5.2, 1.8, 11.76], [2.16, 6.52, 11.85], [4.91, 6.5, 12.42], [2.45, 1.79, 12.51], [0.98, 4.07, 12.75], [3.08, 3.73, 13.42], [2.74, 0.0, 13.42], [0.55, 2.1, 13.42], [0.89, 5.83, 13.42], [0.64, 0.35, 14.08], [2.79, 5.52, 14.32], [4.56, 2.76, 14.41], [1.82, 2.76, 14.98], [5.53, 5.52, 15.07], [3.37, 0.35, 15.31], [0.0, 0.0, 15.97], [0.35, 3.73, 15.97], [3.63, 5.83, 15.97], [3.28, 2.1, 15.97], [3.72, 4.07, 16.64], [5.18, 1.79, 16.88], [2.17, 6.49, 16.96], [4.91, 6.49, 17.54], [2.44, 1.79, 17.63], [0.98, 4.07, 17.87], [3.08, 3.73, 18.53], [2.74, 0.0, 18.53], [0.55, 2.1, 18.53], [0.89, 5.83, 18.53], [0.64, 0.35, 19.19], [2.79, 5.52, 19.43], [4.56, 2.76, 19.52], [1.82, 2.76, 20.1], [5.53, 5.52, 20.18], [3.37, 0.35, 20.42], [0.0, 0.0, 21.09], [0.35, 3.73, 21.09], [3.63, 5.83, 21.09], [3.28, 2.1, 21.09], [3.72, 4.07, 21.75], [5.17, 1.81, 22.04], [2.14, 6.48, 22.04], [4.87, 6.52, 22.66], [2.45, 1.81, 22.75], [0.94, 4.07, 23.01], [3.08, 3.61, 23.65], [2.72, 0.11, 23.63], [0.56, 2.14, 23.7], [0.88, 5.86, 23.6], [0.69, 0.31, 24.28], [2.81, 5.44, 24.41], [4.53, 2.68, 24.7], [1.86, 2.71, 25.32], [5.56, 5.56, 25.3], [3.31, 0.26, 25.77], [0.8, 7.43, 26.1], [0.44, 3.72, 26.28], [3.62, 5.88, 25.98], [3.43, 2.21, 26.37], [3.96, 4.16, 26.91], [2.07, 6.28, 27.02], [5.24, 1.62, 26.99], [5.15, 1.57, 37.72], [5.3, 3.42, 38.16], [1.82, 4.69, 38.15], [0.82, 4.05, 36.57], [2.55, 3.4, 36.42], [0.69, 2.21, 36.41], [5.17, 1.54, 34.95], [5.38, 3.42, 34.98], [1.77, 4.61, 34.98], [0.89, 3.95, 33.45], [2.67, 3.34, 33.45], [0.69, 2.07, 33.45], [5.21, 1.46, 31.91], [5.42, 3.35, 31.89], [1.82, 4.55, 31.9], [0.9, 3.94, 30.28], [2.67, 3.31, 30.35], [0.72, 2.08, 30.36], [5.23, 1.48, 28.83], [5.45, 3.36, 28.79], [1.81, 4.51, 28.75], [3.56, 4.05, 37.72], [3.71, 5.9, 38.16], [5.69, 7.17, 38.15], [4.7, 6.53, 36.57], [0.96, 5.89, 36.42], [4.57, 4.69, 36.41], [3.57, 4.02, 34.95], [3.79, 5.91, 34.98], [5.65, 7.1, 34.98], [4.76, 6.43, 33.45], [1.08, 5.83, 33.45], [4.57, 4.56, 33.45], [3.62, 3.94, 31.92], [3.83, 5.83, 31.89], [5.69, 7.03, 31.89], [4.76, 6.42, 30.27], [1.06, 5.81, 30.38], [4.57, 4.54, 30.35], [3.63, 3.89, 28.82], [3.83, 5.81, 28.75], [5.69, 7.02, 28.72], [1.97, 6.54, 37.72], [1.42, 0.93, 38.16], [3.41, 2.2, 38.15], [2.42, 1.56, 36.57], [4.15, 0.92, 36.42], [2.98, 7.18, 36.41], [1.98, 6.51, 34.95], [1.5, 0.94, 34.98], [3.36, 2.13, 34.98], [2.48, 1.46, 33.45], [4.27, 0.86, 33.45], [2.98, 7.04, 33.45], [2.03, 6.44, 31.93], [1.55, 0.87, 31.88], [3.41, 2.05, 31.88], [2.48, 1.44, 30.24], [4.25, 0.84, 30.33], [2.99, 7.04, 30.37], [2.02, 6.41, 28.89], [1.56, 0.84, 28.72], [3.34, 2.04, 28.52]], "largest_force_eV_per_A": 0.058}, "notes_on_the_results": {"known_limit": "An outer plane is only partly filled on LiNbO₃(11-20) (which keeps O of a plane of O₃). Such a face's bare levels may be far from a real surface's, and so may the line-up where the crystals hardly bond. Against measurements of liquid metals on crystals with a gap, this method's works of separation did worse than predicting no change. They are those of ideal, clean faces, and can be many times the measured ones, above all on diamond, SiC and nitrides. Our DFT code often warns that a k-mesh, which is shifted off Γ, lacks the crystal's symmetry. For 107 bulk crystals with that warning, the HSE06 gaps were within 0.1 eV of VASP's. Its effect on the slabs is untested.", "warnings": ["The joined cell has rearranged, moving an atom of O in LiNbO₃ by 2.9 Å, and another search could end elsewhere."]}, "run_times": ["structure search with the learned potential PET-MAD and D3 (143 atoms): 299 s on 16 vCPUs (AMD EPYC).", "r²SCAN+rVV10 potentials and edges of a bulk crystal in our DFT code (10 atoms): 6 s on 16 vCPUs (AMD EPYC).", "HSE06 band edges of a bulk crystal in our DFT code (10 atoms): 9 s on 16 vCPUs (AMD EPYC).", "r²SCAN+rVV10 relaxation of a slab in our DFT code, 5 runs (63 to 143 atoms): 39 to 567 s each on 16 vCPUs (AMD EPYC, Intel Xeon).", "r²SCAN+rVV10 single point of a slab in our DFT code, 5 runs (63 to 143 atoms): 41 to 224 s each on 16 vCPUs (AMD EPYC, Intel Xeon)."]}